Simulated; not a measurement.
{"material": "4H SiC(11-20) on Ia-3 Lu₂O₃(100)", "family": "junctions of semiconductors and insulators", "design": {"substrate": "Lu2O3", "film": "SiC 4H", "fit": 1}, "method": "One abrupt interface between two stoichiometric slabs in vacuum, at 0 K, with the film strained to the substrate. Indices are on the axes of each space group's standard setting. Each crystal was relaxed beforehand in r²SCAN+rVV10 in VASP. The learned potential PET-MAD ranked its faces and endings, and with D3 chose the arrangement, and but for magnetic metals and some other magnets set the film's thinning and inner displacements and each slab's far face, which DFT holds as they are. r²SCAN+rVV10 in our DFT code (PAW, 480 eV, dipole correction) relaxed up to 6 Å on each side of the interface, and the same atoms of each slab alone, for up to three pairs of endings. The values are those of the pair with the highest work of separation less the cost of its two cuts, which is the potential's less what the bare slabs gain in DFT. Band edges are those of the unstrained bulk crystals in HSE06, plus any spin–orbit shift from r²SCAN in VASP, lined up by the atoms' potentials in each slab's middle, and followed to the interface along any field there.", "check_against_measurements": {"summary": "The valence offsets were compared with published measurements on 103 pairs, whatever face was measured, and the conduction offsets on 40, many of them derived from measured gaps. They were 0.91 and 0.93 eV off (root mean square). Half of the valence offsets were within 0.38 eV, but 19 missed by over 1 eV, and the worst by 3.9 eV. Sorted afterwards, those with a face that is said to be made neutral by a partly filled plane, or with a warning of a field, did no better than predicting no change, and those with a gap of over 6 eV were about 1.2 eV off. The work and the dipole are unchecked. About a fifth of the library was added after this comparison: most of its magnets, ordered alloys and semimetals, every crystal of over 24 atoms, and those with Pr, Nd or a noble gas.", "properties": {"valence offset": {"bar": "missed, with a mean error in a change of 0.92 eV, against a bar of 0.35 and 1.76 for predicting no change", "least_change_taken_as_resolved": "0.95 eV"}, "conduction offset": {"bar": "missed, with a mean error in a change of 0.70 eV, against a bar of 0.35 and 1.42 for predicting no change", "least_change_taken_as_resolved": "0.95 eV"}}}, "warnings": ["The 4f electrons of Lu are held in the core, as for a trivalent atom, by pslibrary's PAW files with an added f projector that was set by agreement with VASP.", "Only those faces of Lu₂O₃ that have small cells were tried, so it may have one of lower energy.", "Nothing tests how far the two crystals would react in time, or whether this interface could be grown. Other faces, endings or oxygen contents can give very different values."], "caution": "Some of these results are doubtful; see the notes after them.", "substrate": {"formula": "Lu2O3", "space_group": "Ia-3", "face": "(100)", "cells_in_the_ending": 1, "outer_planes_before_relaxing": "O₂, Lu₂ at 1.2 Å, Lu₂ at 1.6 Å, O₆ at 2.4 Å (the cut goes through a plane of O₈, and leaves it partly filled, with O₂)", "on_the_relaxed_bare_face": "each element's outermost atom lies at a depth of 0.0 Å for O and 1.1 Å for Lu", "hse06_gap_eV": 5.72, "r2scan_rvv10_gap_without_spin_orbit_coupling_eV": 4.64, "spin_orbit_coupling_included": true, "bare_ionisation_energy_eV": 7.8, "bare_electron_affinity_eV": 2.09}, "film": {"formula": "SiC", "space_group": "P6_3mc (4H)", "face": "(11-20)", "cells_in_the_ending": 1, "outer_planes_before_relaxing": "Si₄C₄, Si₄C₄ at 1.5 Å", "on_the_relaxed_bare_face": "each element's outermost atom lies at a depth of 0.0 Å for C and 0.2 Å for Si", "note": "The lattice lengths are the unstrained crystal's, and the bare levels the strained film's.", "hse06_gap_eV": 3.14, "r2scan_rvv10_gap_without_spin_orbit_coupling_eV": 2.57, "spin_orbit_coupling_included": false, "bare_ionisation_energy_eV": 6.51, "bare_electron_affinity_eV": 3.37}, "fit": "2 cells of SiC(11-20) on 1 of Lu₂O₃(100), with [1-100] along [001], in 104.8 Å² and 352 atoms; the film is strained by +1.8% and −3.8% in the plane and +0.9% along its normal", "values": {"valence_offset_eV": 1.74, "conduction_offset_eV": -0.84, "work_of_separation_J_per_m2": 1.86, "shortest_distance_across_A": 1.63, "interface_dipole_eV": 0.45, "alignment": "straddling (type I), with the lower conduction edge in SiC and the higher valence edge in SiC"}, "standard_errors": {}, "definitions": {"valence_offset_eV": "The film's valence edge less the substrate's.", "conduction_offset_eV": "The film's conduction edge less the substrate's.", "work_of_separation_J_per_m2": "The energy to part the interface into two relaxed slabs, with the film still strained.", "shortest_distance_across_A": "The shortest distance between an atom of the substrate and one of the film.", "interface_dipole_eV": "How far joining raises the film's levels against the substrate's, from where a common vacuum level puts them."}, "search": ["the learned potential PET-MAD, with D3's dispersion, relaxed 48 placings of 2 pairs of endings, and has a work of separation of 1.96 J/m² for this one", "Lu₂O₃ ends, before relaxing and in one cell of its face, in O₂, Lu₂ at 1.2 Å, Lu₂ at 1.6 Å, O₆ at 2.4 Å (the cut goes through a plane of O₈, and leaves it partly filled, with O₂)", "SiC ends, before relaxing and in one cell of its face, in Si₄C₄, Si₄C₄ at 1.5 Å"], "other_endings": ["in the same DFT with Lu₂O₃ ending in O, Lu₂ at 1.2 Å, Lu₂ at 1.6 Å, O₇ at 2.4 Å (the cut goes through a plane of O₈, and leaves it partly filled, with O), which ranks 0.50 J/m² behind: valence offset −0.24 eV, conduction offset −2.82 eV, dipole +0.39 eV and work of separation 1.42 J/m², with a bare ionisation energy of 5.88 eV for Lu₂O₃ and Si–O nearest across (its joined cell's furthest atom, of O, moved 1.14 Å; less sure, for states deep in a bare slab's gap)"], "bonding": "shortest distance across 1.63 Å (Si–O, the film's atom first); contacts within 1.17 times their covalent radii and 0.7 Å of both atoms' shortest: Si–O 1.9 per nm² at 1.63 Å, C–Lu 3.8 per nm² at 2.43–2.94 Å", "structure": {"cell_A": [[10.239, 0.0, 0.0], [0.0, 10.239, 0.0], [0.0, 0.0, 56.0]], "symbols": "O O Lu Lu Lu Lu O O O O O O O O O O Lu Lu Lu Lu Lu Lu Lu Lu O O O O O O O O O O O O Lu Lu Lu Lu Lu Lu Lu Lu O O O O O O O O O O O O Lu Lu Lu Lu Lu Lu Lu Lu O O O O O O O O O O O O Lu Lu Lu Lu Lu Lu Lu Lu O O O O O O O O O O O O Lu Lu Lu Lu Lu Lu Lu Lu O O O O O O O O O O O O Lu Lu Lu Lu Lu Lu Lu Lu O O O O O O O O O O O O Lu Lu Lu Lu Lu Lu Lu Lu O O O O O O O O O O Lu Lu Lu Lu O O Si Si Si Si C C C C Si Si Si Si C C C C Si Si Si Si C C C C Si Si Si Si C C C C Si Si Si Si C C C C Si Si Si Si C C C C Si Si Si Si C C C C Si Si Si Si C C C C Si Si Si Si C C C C Si Si Si Si C C C C Si Si Si Si C C C C Si Si Si Si C C C C Si Si Si Si C C C C Si Si Si Si C C C C Si Si Si Si C C C C Si Si Si Si C C C C Si Si Si Si C C C C Si Si Si Si C C C C Si Si Si Si C C C C Si Si Si Si C C C C Si Si Si Si C C C C Si Si Si Si C C C C Si Si Si Si C C C C Si Si Si Si C C C C", "substrate_atoms": 160, "positions_from_the_learned_potential_A": [[8.83, 6.4, 7.52], [6.52, 3.85, 7.52], [5.66, 2.55, 8.75], [9.7, 7.69, 8.76], [2.56, 0.0, 9.15], [7.68, 5.13, 8.66], [1.32, 8.5, 9.54], [9.05, 3.71, 9.81], [6.3, 6.54, 9.81], [3.8, 1.75, 9.54], [8.67, 9.15, 9.83], [6.69, 1.09, 9.83], [6.23, 3.75, 10.36], [1.27, 1.06, 10.32], [9.13, 6.49, 10.36], [3.85, 9.19, 10.32], [7.54, 7.77, 11.05], [7.82, 2.48, 11.05], [2.59, 2.45, 11.25], [2.53, 7.8, 11.25], [5.23, 0.36, 11.16], [9.99, 4.84, 11.28], [10.13, 9.89, 11.16], [5.37, 5.4, 11.28], [9.19, 1.2, 12.24], [3.98, 3.89, 12.2], [6.17, 9.04, 12.24], [1.14, 6.35, 12.2], [3.57, 1.12, 12.53], [1.54, 9.12, 12.53], [6.74, 6.27, 12.61], [8.62, 3.98, 12.61], [3.92, 6.67, 12.49], [6.39, 1.57, 12.67], [8.97, 8.68, 12.67], [1.2, 3.57, 12.49], [2.56, 5.12, 13.39], [7.68, 0.0, 13.46], [9.9, 2.55, 13.77], [0.3, 7.68, 13.77], [5.46, 7.69, 13.77], [4.81, 2.56, 13.76], [7.68, 5.12, 14.16], [2.56, 0.0, 14.12], [6.35, 3.56, 14.91], [3.89, 8.68, 14.91], [1.23, 1.56, 14.91], [9.01, 6.68, 14.91], [6.68, 9.13, 15.03], [8.68, 1.11, 15.03], [3.56, 4.01, 15.03], [1.56, 6.23, 15.03], [1.11, 9.01, 15.36], [6.23, 6.35, 15.36], [4.01, 1.23, 15.36], [9.13, 3.89, 15.36], [2.56, 2.56, 16.36], [2.56, 7.68, 16.36], [7.68, 7.68, 16.36], [7.68, 2.56, 16.36], [0.0, 5.46, 16.36], [5.12, 9.9, 16.36], [5.12, 4.78, 16.36], [0.0, 0.34, 16.36], [4.01, 6.35, 17.36], [9.13, 9.01, 17.36], [1.11, 3.89, 17.36], [6.23, 1.23, 17.36], [8.68, 6.23, 17.69], [6.68, 4.01, 17.69], [1.56, 1.11, 17.69], [3.56, 9.13, 17.69], [9.01, 1.56, 17.81], [1.23, 6.68, 17.81], [3.89, 3.56, 17.81], [6.35, 8.68, 17.81], [7.68, 0.0, 18.58], [2.56, 5.12, 18.58], [4.78, 7.68, 18.92], [5.46, 2.56, 18.92], [0.34, 2.56, 18.92], [9.9, 7.68, 18.92], [2.56, 0.0, 19.26], [7.68, 5.12, 19.26], [1.23, 8.68, 20.03], [9.01, 3.56, 20.03], [6.35, 6.68, 20.03], [3.89, 1.56, 20.03], [1.56, 4.01, 20.15], [3.56, 6.23, 20.15], [8.68, 9.13, 20.15], [6.68, 1.11, 20.15], [6.23, 3.89, 20.48], [1.11, 1.23, 20.48], [9.13, 6.35, 20.48], [4.01, 9.01, 20.48], [7.68, 7.68, 21.48], [7.68, 2.56, 21.48], [2.56, 2.56, 21.48], [2.56, 7.68, 21.48], [5.12, 0.34, 21.48], [0.0, 4.78, 21.48], [0.0, 9.9, 21.48], [5.12, 5.46, 21.48], [9.13, 1.23, 22.48], [4.01, 3.89, 22.48], [6.23, 9.01, 22.48], [1.11, 6.35, 22.48], [3.56, 1.11, 22.81], [1.56, 9.13, 22.81], [6.68, 6.23, 22.81], [8.68, 4.01, 22.81], [3.89, 6.68, 22.93], [6.35, 1.56, 22.93], [9.01, 8.68, 22.93], [1.23, 3.56, 22.93], [2.55, 5.12, 23.67], [7.68, 0.0, 23.7], [9.93, 2.56, 24.06], [0.34, 7.68, 24.06], [5.42, 7.7, 24.07], [4.78, 2.55, 24.05], [7.68, 5.12, 24.45], [2.56, 10.23, 24.39], [6.33, 3.57, 25.33], [3.86, 8.68, 25.2], [1.26, 1.57, 25.15], [9.05, 6.65, 25.35], [6.67, 9.15, 25.31], [8.67, 1.11, 25.29], [3.48, 3.97, 25.2], [1.61, 6.24, 25.25], [1.05, 9.03, 25.57], [6.27, 6.38, 25.64], [4.08, 1.21, 25.61], [9.12, 3.87, 25.66], [2.67, 2.45, 26.75], [2.43, 7.79, 26.79], [7.68, 7.84, 26.58], [7.71, 2.41, 26.61], [0.22, 5.39, 26.57], [5.07, 9.92, 26.72], [4.88, 4.85, 26.49], [0.05, 0.33, 26.66], [3.91, 6.41, 27.53], [9.0, 9.15, 27.58], [1.1, 3.78, 27.7], [6.44, 1.05, 27.65], [1.57, 1.03, 27.94], [3.63, 9.08, 28.03], [9.04, 1.66, 28.19], [1.18, 6.55, 28.04], [3.97, 3.67, 27.9], [6.44, 8.51, 28.23], [7.76, 10.24, 28.87], [2.58, 5.06, 28.91], [4.72, 7.69, 29.09], [0.6, 2.36, 29.18], [2.3, 3.25, 30.12], [4.16, 5.85, 30.1], [2.06, 10.21, 48.24], [2.45, 5.09, 48.24], [3.82, 7.67, 48.22], [0.69, 2.55, 48.22], [2.28, 8.48, 48.48], [2.24, 3.36, 48.48], [3.99, 5.93, 48.41], [0.52, 0.81, 48.41], [4.78, 0.12, 46.94], [4.85, 5.24, 46.94], [1.44, 7.79, 46.96], [3.07, 2.67, 46.96], [4.84, 8.46, 46.91], [4.79, 3.34, 46.91], [1.44, 5.89, 46.91], [3.07, 0.78, 46.91], [2.23, 0.11, 45.34], [2.28, 5.23, 45.34], [3.99, 7.79, 45.33], [0.52, 2.67, 45.34], [2.26, 8.44, 45.36], [2.25, 3.33, 45.36], [4.02, 5.88, 45.35], [0.49, 0.76, 45.35], [4.8, 0.11, 43.8], [4.83, 5.23, 43.8], [1.43, 7.79, 43.81], [3.08, 2.67, 43.81], [4.82, 8.45, 43.8], [4.81, 3.33, 43.8], [1.45, 5.88, 43.8], [3.07, 0.76, 43.8], [2.24, 0.11, 42.25], [2.27, 5.23, 42.25], [3.99, 7.79, 42.26], [0.52, 2.67, 42.25], [2.26, 8.45, 42.26], [2.26, 3.33, 42.25], [4.0, 5.88, 42.26], [0.51, 0.76, 42.25], [4.8, 0.11, 40.7], [4.83, 5.23, 40.7], [1.43, 7.79, 40.7], [3.08, 2.67, 40.7], [4.82, 8.45, 40.7], [4.82, 3.33, 40.7], [1.44, 5.88, 40.7], [3.07, 0.76, 40.7], [2.24, 0.11, 39.15], [2.27, 5.23, 39.15], [3.99, 7.79, 39.15], [0.52, 2.67, 39.15], [2.26, 8.45, 39.15], [2.26, 3.33, 39.15], [4.0, 5.88, 39.15], [0.51, 0.76, 39.15], [4.8, 0.11, 37.6], [4.83, 5.23, 37.6], [1.43, 7.79, 37.6], [3.08, 2.67, 37.6], [4.82, 8.45, 37.6], [4.82, 3.33, 37.6], [1.44, 5.88, 37.6], [3.07, 0.76, 37.6], [2.24, 0.11, 36.05], [2.28, 5.23, 36.05], [3.99, 7.79, 36.05], [0.53, 2.67, 36.05], [2.26, 8.45, 36.05], [2.26, 3.33, 36.05], [4.01, 5.88, 36.06], [0.51, 0.77, 36.06], [4.79, 0.11, 34.52], [4.83, 5.23, 34.49], [1.44, 7.78, 34.51], [3.07, 2.68, 34.49], [4.81, 8.44, 34.49], [4.81, 3.33, 34.52], [1.46, 5.88, 34.49], [3.05, 0.76, 34.5], [2.24, 0.14, 32.89], [2.3, 5.22, 32.91], [4.0, 7.76, 32.9], [0.53, 2.69, 32.92], [2.27, 8.46, 32.91], [2.25, 3.33, 32.93], [4.02, 5.88, 32.93], [0.5, 0.79, 32.96], [4.59, 0.03, 31.64], [4.92, 5.16, 31.36], [1.22, 7.66, 31.63], [3.17, 2.66, 31.35], [4.88, 8.51, 31.36], [4.82, 3.36, 31.46], [1.41, 5.91, 31.36], [3.05, 0.82, 31.41], [7.18, 10.21, 48.24], [7.57, 5.09, 48.24], [8.94, 7.67, 48.22], [5.81, 2.55, 48.22], [7.39, 8.48, 48.48], [7.36, 3.36, 48.48], [9.11, 5.93, 48.41], [5.64, 0.81, 48.41], [9.9, 0.12, 46.94], [9.97, 5.24, 46.94], [6.56, 7.79, 46.96], [8.19, 2.67, 46.96], [9.96, 8.46, 46.91], [9.91, 3.34, 46.91], [6.56, 5.89, 46.91], [8.19, 0.78, 46.91], [7.35, 0.11, 45.34], [7.4, 5.23, 45.34], [9.11, 7.79, 45.33], [5.64, 2.67, 45.34], [7.38, 8.44, 45.36], [7.37, 3.33, 45.36], [9.14, 5.88, 45.35], [5.61, 0.76, 45.35], [9.92, 0.11, 43.8], [9.95, 5.23, 43.8], [6.55, 7.79, 43.81], [8.2, 2.67, 43.81], [9.94, 8.45, 43.8], [9.93, 3.33, 43.8], [6.57, 5.88, 43.8], [8.19, 0.76, 43.8], [7.36, 0.11, 42.25], [7.39, 5.23, 42.25], [9.11, 7.79, 42.26], [5.64, 2.67, 42.25], [7.38, 8.45, 42.26], [7.38, 3.33, 42.25], [9.12, 5.88, 42.26], [5.63, 0.76, 42.25], [9.92, 0.11, 40.7], [9.95, 5.23, 40.7], [6.55, 7.79, 40.7], [8.2, 2.67, 40.7], [9.94, 8.45, 40.7], [9.94, 3.33, 40.7], [6.56, 5.88, 40.7], [8.19, 0.76, 40.7], [7.36, 0.11, 39.15], [7.39, 5.23, 39.15], [9.11, 7.79, 39.15], [5.64, 2.67, 39.15], [7.38, 8.45, 39.15], [7.38, 3.33, 39.15], [9.12, 5.88, 39.15], [5.63, 0.76, 39.15], [9.92, 0.11, 37.6], [9.95, 5.23, 37.6], [6.55, 7.79, 37.6], [8.2, 2.67, 37.6], [9.94, 8.45, 37.6], [9.94, 3.33, 37.6], [6.56, 5.88, 37.6], [8.19, 0.76, 37.6], [7.36, 0.11, 36.06], [7.39, 5.23, 36.06], [9.11, 7.79, 36.06], [5.63, 2.67, 36.05], [7.38, 8.45, 36.07], [7.37, 3.33, 36.06], [9.12, 5.88, 36.06], [5.63, 0.76, 36.05], [9.92, 0.11, 34.53], [9.97, 5.23, 34.53], [6.55, 7.78, 34.55], [8.2, 2.67, 34.53], [9.95, 8.45, 34.5], [9.93, 3.33, 34.49], [6.57, 5.88, 34.52], [8.18, 0.76, 34.49], [7.34, 0.12, 32.94], [7.39, 5.24, 32.94], [9.12, 7.79, 32.94], [5.6, 2.7, 32.91], [7.42, 8.47, 33.0], [7.35, 3.33, 32.98], [9.12, 5.89, 32.97], [5.63, 0.78, 32.95], [9.76, 10.22, 31.65], [10.1, 5.09, 31.64], [6.42, 7.66, 31.72], [8.29, 2.56, 31.65], [9.92, 8.49, 31.38], [9.86, 3.33, 31.32], [6.57, 5.95, 31.49], [8.16, 0.77, 31.33]], "relaxed_positions_A": [[8.83, 6.4, 7.52], [6.52, 3.85, 7.52], [5.66, 2.55, 8.75], [9.7, 7.69, 8.76], [2.56, 0.0, 9.15], [7.68, 5.13, 8.66], [1.32, 8.5, 9.54], [9.05, 3.71, 9.81], [6.3, 6.54, 9.81], [3.8, 1.75, 9.54], [8.67, 9.15, 9.83], [6.69, 1.09, 9.83], [6.23, 3.75, 10.36], [1.27, 1.06, 10.32], [9.13, 6.49, 10.36], [3.85, 9.19, 10.32], [7.54, 7.77, 11.05], [7.82, 2.48, 11.05], [2.59, 2.45, 11.25], [2.53, 7.8, 11.25], [5.23, 0.36, 11.16], [9.99, 4.84, 11.28], [10.13, 9.89, 11.16], [5.37, 5.4, 11.28], [9.19, 1.2, 12.24], [3.98, 3.89, 12.2], [6.17, 9.04, 12.24], [1.14, 6.35, 12.2], [3.57, 1.12, 12.53], [1.54, 9.12, 12.53], [6.74, 6.27, 12.61], [8.62, 3.98, 12.61], [3.92, 6.67, 12.49], [6.39, 1.57, 12.67], [8.97, 8.68, 12.67], [1.2, 3.57, 12.49], [2.56, 5.12, 13.39], [7.68, 0.0, 13.46], [9.9, 2.55, 13.77], [0.3, 7.68, 13.77], [5.46, 7.69, 13.77], [4.81, 2.56, 13.76], [7.68, 5.12, 14.16], [2.56, 0.0, 14.12], [6.35, 3.56, 14.91], [3.89, 8.68, 14.91], [1.23, 1.56, 14.91], [9.01, 6.68, 14.91], [6.68, 9.13, 15.03], [8.68, 1.11, 15.03], [3.56, 4.01, 15.03], [1.56, 6.23, 15.03], [1.11, 9.01, 15.36], [6.23, 6.35, 15.36], [4.01, 1.23, 15.36], [9.13, 3.89, 15.36], [2.56, 2.56, 16.36], [2.56, 7.68, 16.36], [7.68, 7.68, 16.36], [7.68, 2.56, 16.36], [0.0, 5.46, 16.36], [5.12, 9.9, 16.36], [5.12, 4.78, 16.36], [0.0, 0.34, 16.36], [4.01, 6.35, 17.36], [9.13, 9.01, 17.36], [1.11, 3.89, 17.36], [6.23, 1.23, 17.36], [8.68, 6.23, 17.69], [6.68, 4.01, 17.69], [1.56, 1.11, 17.69], [3.56, 9.13, 17.69], [9.01, 1.56, 17.81], [1.23, 6.68, 17.81], [3.89, 3.56, 17.81], [6.35, 8.68, 17.81], [7.68, 0.0, 18.58], [2.56, 5.12, 18.58], [4.78, 7.68, 18.92], [5.46, 2.56, 18.92], [0.34, 2.56, 18.92], [9.9, 7.68, 18.92], [2.56, 0.0, 19.26], [7.68, 5.12, 19.26], [1.23, 8.68, 20.03], [9.01, 3.56, 20.03], [6.35, 6.68, 20.03], [3.89, 1.56, 20.03], [1.56, 4.01, 20.15], [3.56, 6.23, 20.15], [8.68, 9.13, 20.15], [6.68, 1.11, 20.15], [6.23, 3.89, 20.48], [1.11, 1.23, 20.48], [9.13, 6.35, 20.48], [4.01, 9.01, 20.48], [7.68, 7.68, 21.48], [7.68, 2.56, 21.48], [2.56, 2.56, 21.48], [2.56, 7.68, 21.48], [5.12, 0.34, 21.48], [0.0, 4.78, 21.48], [0.0, 9.9, 21.48], [5.12, 5.46, 21.48], [9.13, 1.23, 22.48], [4.01, 3.89, 22.48], [6.23, 9.01, 22.48], [1.11, 6.35, 22.48], [3.56, 1.11, 22.81], [1.56, 9.13, 22.81], [6.68, 6.23, 22.81], [8.68, 4.01, 22.81], [3.89, 6.68, 22.93], [6.35, 1.56, 22.93], [9.01, 8.68, 22.93], [1.23, 3.56, 22.93], [2.55, 5.12, 23.64], [7.68, 0.0, 23.68], [9.92, 2.56, 24.04], [0.34, 7.68, 24.05], [5.43, 7.69, 24.05], [4.77, 2.54, 24.04], [7.69, 5.12, 24.45], [2.56, 10.23, 24.38], [6.33, 3.57, 25.31], [3.87, 8.68, 25.16], [1.25, 1.56, 25.12], [9.05, 6.66, 25.34], [6.67, 9.14, 25.26], [8.68, 1.12, 25.25], [3.48, 3.96, 25.16], [1.6, 6.24, 25.21], [1.07, 9.02, 25.56], [6.27, 6.38, 25.62], [4.05, 1.2, 25.58], [9.12, 3.88, 25.64], [2.65, 2.46, 26.68], [2.45, 7.76, 26.72], [7.66, 7.86, 26.55], [7.72, 2.4, 26.57], [0.24, 5.4, 26.53], [5.07, 9.91, 26.67], [4.88, 4.84, 26.45], [0.05, 0.33, 26.62], [3.92, 6.39, 27.48], [8.96, 9.18, 27.51], [1.12, 3.8, 27.64], [6.45, 1.03, 27.54], [1.55, 1.07, 27.87], [3.63, 9.06, 27.95], [9.04, 1.67, 28.14], [1.22, 6.54, 27.97], [3.95, 3.66, 27.82], [6.41, 8.53, 28.17], [7.74, 10.25, 28.8], [2.62, 5.05, 28.83], [4.7, 7.69, 29.04], [0.6, 2.4, 29.11], [2.3, 3.27, 30.07], [4.17, 5.84, 30.04], [2.06, 10.21, 48.21], [2.45, 5.09, 48.21], [3.82, 7.67, 48.19], [0.69, 2.55, 48.2], [2.28, 8.48, 48.45], [2.24, 3.36, 48.46], [3.99, 5.93, 48.38], [0.52, 0.81, 48.38], [4.79, 0.12, 46.91], [4.85, 5.24, 46.91], [1.44, 7.79, 46.93], [3.07, 2.67, 46.93], [4.84, 8.46, 46.89], [4.79, 3.34, 46.89], [1.44, 5.89, 46.89], [3.07, 0.77, 46.89], [2.23, 0.11, 45.31], [2.28, 5.23, 45.31], [4.0, 7.79, 45.31], [0.52, 2.67, 45.31], [2.26, 8.44, 45.34], [2.25, 3.33, 45.34], [4.02, 5.88, 45.33], [0.5, 0.76, 45.33], [4.8, 0.11, 43.78], [4.84, 5.23, 43.78], [1.43, 7.79, 43.78], [3.08, 2.67, 43.78], [4.82, 8.45, 43.77], [4.81, 3.33, 43.77], [1.45, 5.88, 43.78], [3.07, 0.76, 43.78], [2.25, 0.11, 42.23], [2.27, 5.23, 42.23], [3.99, 7.79, 42.23], [0.53, 2.67, 42.23], [2.26, 8.45, 42.23], [2.26, 3.33, 42.23], [4.0, 5.88, 42.23], [0.51, 0.76, 42.23], [4.81, 0.11, 40.68], [4.83, 5.23, 40.68], [1.43, 7.79, 40.68], [3.09, 2.67, 40.68], [4.82, 8.45, 40.68], [4.82, 3.33, 40.68], [1.44, 5.88, 40.68], [3.07, 0.76, 40.68], [2.25, 0.11, 39.13], [2.27, 5.23, 39.13], [3.99, 7.79, 39.13], [0.53, 2.67, 39.13], [2.26, 8.45, 39.13], [2.26, 3.33, 39.13], [4.0, 5.88, 39.13], [0.51, 0.76, 39.13], [4.81, 0.11, 37.58], [4.83, 5.23, 37.58], [1.43, 7.79, 37.58], [3.09, 2.67, 37.58], [4.82, 8.45, 37.58], [4.82, 3.33, 37.58], [1.44, 5.88, 37.58], [3.07, 0.76, 37.58], [2.25, 0.12, 36.02], [2.28, 5.23, 36.02], [3.99, 7.79, 36.02], [0.53, 2.68, 36.02], [2.26, 8.45, 36.03], [2.26, 3.33, 36.03], [4.01, 5.88, 36.03], [0.51, 0.77, 36.03], [4.79, 0.11, 34.48], [4.82, 5.23, 34.46], [1.44, 7.79, 34.48], [3.07, 2.68, 34.45], [4.81, 8.44, 34.46], [4.81, 3.33, 34.48], [1.46, 5.88, 34.47], [3.05, 0.76, 34.46], [2.24, 0.14, 32.85], [2.3, 5.23, 32.87], [4.0, 7.77, 32.86], [0.53, 2.69, 32.87], [2.27, 8.47, 32.88], [2.25, 3.34, 32.89], [4.02, 5.88, 32.89], [0.5, 0.79, 32.92], [4.61, 0.05, 31.57], [4.92, 5.17, 31.32], [1.23, 7.69, 31.58], [3.17, 2.67, 31.31], [4.88, 8.52, 31.32], [4.86, 3.35, 31.38], [1.4, 5.94, 31.36], [3.05, 0.82, 31.36], [7.18, 10.21, 48.21], [7.57, 5.09, 48.21], [8.94, 7.67, 48.19], [5.81, 2.55, 48.2], [7.4, 8.48, 48.45], [7.36, 3.36, 48.46], [9.11, 5.93, 48.38], [5.64, 0.81, 48.38], [9.9, 0.12, 46.91], [9.97, 5.24, 46.91], [6.56, 7.79, 46.93], [8.19, 2.67, 46.93], [9.96, 8.46, 46.89], [9.91, 3.34, 46.89], [6.56, 5.89, 46.89], [8.19, 0.77, 46.89], [7.35, 0.11, 45.31], [7.4, 5.23, 45.31], [9.11, 7.79, 45.31], [5.64, 2.67, 45.31], [7.38, 8.44, 45.34], [7.37, 3.33, 45.34], [9.14, 5.88, 45.33], [5.62, 0.76, 45.33], [9.92, 0.11, 43.78], [9.96, 5.23, 43.78], [6.55, 7.79, 43.78], [8.2, 2.67, 43.78], [9.94, 8.45, 43.77], [9.93, 3.33, 43.77], [6.57, 5.88, 43.78], [8.19, 0.76, 43.78], [7.37, 0.11, 42.23], [7.39, 5.23, 42.23], [9.11, 7.79, 42.23], [5.65, 2.67, 42.23], [7.38, 8.45, 42.23], [7.38, 3.33, 42.23], [9.12, 5.88, 42.23], [5.63, 0.76, 42.23], [9.93, 0.11, 40.68], [9.95, 5.23, 40.68], [6.55, 7.79, 40.68], [8.21, 2.67, 40.68], [9.94, 8.45, 40.68], [9.94, 3.33, 40.68], [6.56, 5.88, 40.68], [8.19, 0.76, 40.68], [7.37, 0.11, 39.13], [7.39, 5.23, 39.13], [9.11, 7.79, 39.13], [5.65, 2.67, 39.13], [7.38, 8.45, 39.13], [7.38, 3.33, 39.13], [9.12, 5.88, 39.13], [5.63, 0.76, 39.13], [9.93, 0.11, 37.58], [9.95, 5.23, 37.58], [6.55, 7.79, 37.58], [8.21, 2.67, 37.58], [9.94, 8.45, 37.58], [9.94, 3.33, 37.58], [6.56, 5.88, 37.58], [8.19, 0.76, 37.58], [7.36, 0.11, 36.03], [7.39, 5.23, 36.03], [9.11, 7.79, 36.03], [5.63, 2.68, 36.02], [7.38, 8.45, 36.04], [7.37, 3.33, 36.04], [9.12, 5.88, 36.03], [5.63, 0.76, 36.03], [9.92, 0.11, 34.5], [9.98, 5.23, 34.5], [6.54, 7.78, 34.51], [8.21, 2.67, 34.51], [9.95, 8.44, 34.47], [9.94, 3.32, 34.46], [6.57, 5.88, 34.49], [8.19, 0.76, 34.47], [7.34, 0.12, 32.91], [7.39, 5.24, 32.91], [9.12, 7.79, 32.89], [5.61, 2.7, 32.88], [7.41, 8.47, 32.97], [7.35, 3.34, 32.97], [9.12, 5.88, 32.94], [5.64, 0.79, 32.92], [9.75, 10.22, 31.61], [10.08, 5.11, 31.58], [6.44, 7.67, 31.66], [8.26, 2.58, 31.6], [9.89, 8.47, 31.32], [9.85, 3.34, 31.28], [6.57, 5.95, 31.46], [8.17, 0.78, 31.3]], "largest_force_eV_per_A": 0.049}, "notes_on_the_results": {"known_limit": "Where our DFT code holds a lanthanide's 4f shell in the core, it uses pslibrary's PAW files with an added f projector. That projector was set by agreement with VASP, so a repeat in VASP isn't wholly independent. ", "warnings": ["Alone, the slab of Lu₂O₃ has states deep in its gap, as a face that isn't fully reconstructed does. Its bare levels, the dipole and the work may therefore be far from a real surface's, and so may the line-up where the crystals hardly bond."]}, "run_times": ["structure search with the learned potential PET-MAD and D3 (352 atoms): 1,526 s on 16 vCPUs (AMD EPYC).", "r²SCAN+rVV10 potentials and edges of a bulk crystal in our DFT code (40 atoms): 13 s on 16 vCPUs (AMD EPYC).", "HSE06 band edges of a bulk crystal in our DFT code (40 atoms): 102 s on 60 vCPUs (AMD EPYC).", "r²SCAN+rVV10 potentials and edges of a bulk crystal in our DFT code (8 atoms): 9 s on 16 vCPUs (AMD EPYC).", "HSE06 band edges of a bulk crystal in our DFT code (8 atoms): 6 s on 16 vCPUs (AMD EPYC).", "r²SCAN+rVV10 relaxation of a slab in our DFT code, 5 runs (160 to 352 atoms): 1,242 to 12,884 s each on 16 vCPUs (AMD EPYC, Intel Xeon).", "r²SCAN+rVV10 single point of a slab in our DFT code, 4 runs (160 to 352 atoms): 237 to 2,024 s each on 16 vCPUs (AMD EPYC, Intel Xeon).", "r²SCAN+rVV10 relaxation of a slab in our DFT code (192 atoms): 71 s on 16 vCPUs (AMD EPYC).", "r²SCAN+rVV10 single point of a slab in our DFT code (192 atoms): 71 s on 16 vCPUs (Intel Xeon)."]}